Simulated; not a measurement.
{"formula": "Sr3SnO", "space_group": "Pm-3m", "property": "orbital make-up of the electronic states", "method": {"name": "r²SCAN+rVV10, with Löwdin's projections of the states", "program": "our DFT code", "known_error": "In our tests on 61 crystals, our DFT code and VASP agreed within 0.05 eV on a centre and 1 point on a share nine times in ten, but another choice of orbitals often changes a share by 10 to 60% of itself, and typically moves a centre by 0.1 eV, or by 0.3 for an early metal's d and 0.7 for a metal's p."}, "notes": ["Our DFT code projects the states on free atoms' orbitals, made orthogonal by Löwdin's method, and our own script averages over energy, so counts and shares are approximate.", "A shell's centre is the mean energy of the middle 80% of its filled states, over all its element's atoms, and its marks are the means around their 10% and 90% points. Its count includes its share of the bonds, so a formally empty shell has one too.", "What a shell has below the lowest energy that is counted, as in the 2s bands of N, O and F, is left out, so its count can be short.", "Energies are from the Fermi level, and states are counted down to −12 eV, or −17 for Sn 5s. A shell may have gaps between its marks, so its centre is a mean and needn't be a level. Weight in a distant band can pull a mark far out, and the centre too.", "Densities of states are of both spins, and are converged to about 5%, except beside narrow peaks and in dips. Those at the Fermi level are averaged over about 0.1 eV, so beside a steep edge they take in its tail.", "The rest of the states lies in shells that aren't named, such as most elements' outer s, or in no orbital, as between the atoms. Most metals' empty p shells aren't projected on, so their neighbours' counts and shares take in part of that weight.", "The empty d shell of Sr is projected on for the shares, and not for the counts.", "The d shell of Sr is wide enough to take in part of the neighbours' states, so its weight at the Fermi level can be too high.", "These states are calculated without spin–orbit coupling, which would split Sn 5p."], "caution": "The crystal's structure or ground state is in some doubt; see the notes after the results.", "values": {"filled_shells": {"Sn 5s": {"electrons_per_atom": 1.7, "centre_eV": -6.89, "lower_mark_eV": -7.2, "upper_mark_eV": -6.3}, "Sn 5p": {"electrons_per_atom": 4.5, "centre_eV": -1.5, "lower_mark_eV": -2.3, "upper_mark_eV": -0.9}, "O 2p": {"electrons_per_atom": 5.4, "centre_eV": -4.5, "lower_mark_eV": -5.0, "upper_mark_eV": -4.0}}, "states_at_the_fermi_level_per_eV_per_atom": 0.003, "mean_states_per_eV_per_atom_in_ranges_from_the_fermi_level": {"−1.5 to 0 eV": 0.39, "−0.3 to 0 eV": 0.01, "0 to 0.3 eV": 0.013, "0 to 1.5 eV": 0.26}, "shares_at_the_fermi_level_percent": {"Sr 4d": 58, "Sn 5p": 35, "the rest": 6}, "states_at_the_fermi_level_per_eV_per_atom_of_its_element": {"Sr 4d": 0.003, "Sn 5s": 0.0, "Sn 5p": 0.006, "O 2p": 0.0}}, "structure": {"cell": {"a": 5.122}, "sites": [["Sr", "3c", 0, 0.5, 0.5], ["Sn", "1a", 0, 0, 0], ["O", "1b", 0.5, 0.5, 0.5]], "relaxed_in": "r²SCAN+rVV10", "starting_structure": "a guess, made by putting other elements into a known structure and scaling its cell"}, "ground_state": {"method": "r²SCAN+rVV10", "program": "our DFT code", "energy_above_hull_meV_per_atom": 0, "magnetic_order": "none"}, "notes_on_the_results": {"notes": ["Within 1.5 eV of the Fermi level the density of states, per eV and atom and averaged over about 0.1 eV, is highest (1.27) at −1.15 eV. It stays above half of that from −1.33 to −0.93 eV. Within 1.5 eV of the Fermi level it is lowest (0.003) at the Fermi level.", "The remaining notes are on the crystal's structure and ground state.", "The crystal's relaxation began in space group Pnma with 20 atoms in the primitive cell, and ended within 0.03 Å of the higher symmetry of space group Pm-3m.", "The ground state's bands, in r²SCAN+rVV10, touch or overlap only slightly, and that functional can close a real gap."]}, "run_times": {"this_property": ["Our DFT code, r²SCAN+rVV10 single point with density of states, 2 runs (5 atoms, 7×7×7 k-mesh, 13×13×13 k-mesh for the density of states): 12 to 14 s each on 4 vCPUs (AMD EPYC).", "Of these, the runs added for the analysis of the shells (methods run: r²SCAN+rVV10) used 56 vCPU-seconds.", "Of these, the runs added for the analysis of the Fermi level (methods run: r²SCAN+rVV10) used 48 vCPU-seconds.", "A calculation may also rest on runs that weren't added for it."]}}